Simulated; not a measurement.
{"formula": "GaCr3Se5", "space_group": "C2/m", "property": "a calculation that gave no result", "of": {"calculation": "magnetocrystalline anisotropy", "settings": {"functional": "r2SCAN", "self-consistent": false}}, "method": {"name": "magnetocrystalline anisotropy, for the crystal as relaxed in r²SCAN", "program": "dft"}, "notes": ["The remaining notes are on the crystal's structure and ground state.", "r²SCAN can choose the wrong magnetic order, or give one to a crystal that really has none."], "caution": "The crystal's structure or ground state is in some doubt; see the notes after the results.", "structure": {"cell": {"a": 20.248, "b": 3.657, "c": 12.726, "beta": 121.9}, "sites": [["Ga", "4i", 0.2152, 0, 0.2733], ["Cr", "2a", 0, 0, 0], ["Cr", "2c", 0, 0, 0.5], ["Cr", "4i", 0.3363, 0, 0.1131], ["Cr", "4i", 0.4823, 0, 0.7227], ["Se", "4i", 0.0748, 0, 0.8902], ["Se", "4i", 0.0941, 0, 0.4226], ["Se", "4i", 0.2477, 0, 0.8823], ["Se", "4i", 0.4163, 0, 0.8456], ["Se", "4i", 0.4228, 0, 0.3489]], "relaxed_in": "r²SCAN", "starting_structure": "a guess, made by putting other elements into another crystal's structure, and relaxing or resizing it with learned potentials"}, "ground_state": {"method": "r²SCAN", "program": "dft", "energy_above_hull_meV_per_atom": 90, "magnetic_order": "ferromagnetic"}, "notes_on_the_results": {"notes": ["The anisotropy is not settled, since spin–orbit coupling cants the spins or mixes the levels too strongly for second variation to hold. Second variation gives K = 0.255 MJ/m³, which isn't given as a value. Spin–orbit coupling is added to the collinear state by second variation. In r²SCAN the spin moments within atomic spheres are Cr1 2.95, Cr2 2.91, Cr3 2.93, Cr4 2.92, Se1 −0.09, Se2 −0.13, Se3 −0.12, Se4 −0.09, Se5 −0.10 μB. The net spin moment gives μ₀M = 0.52 T. Without spin–orbit coupling, and on a rough k-mesh, the gap is about 0.3 eV. The finest k-mesh has 384 points, with 216 empty bands and a smearing of 0.05 eV.", "The remaining notes are on the crystal's structure and ground state.", "Calculated moments can open a gap as narrow as this crystal's in one that is really a metal, as r²SCAN's do in TaSe₂, though a real gap may also be wider."]}, "run_times": {"this_calculation": ["r²SCAN single point with force-theorem magnetic anisotropy, 2 runs (18 atoms, 48 k-points, spin-polarised): 95 s and 7.9 min (384-point k-mesh for the non-self-consistent bands) on 16 vCPUs (Intel Xeon).", "pymatgen, Ewald sums of magnetic dipoles: 1 s on 4 vCPUs (AMD EPYC).", "Together these used 2.5 vCPU-hours."]}}